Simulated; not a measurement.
{"formula": "LaAg3P2S8", "space_group": "C2/c", "property": "Bader charges", "method": {"name": "r²SCAN, with Bader's analysis of the density", "program": "our DFT code", "known_error": "In our tests on over 100 crystals, our DFT code's and VASP's mean charges of an element differed by 0.01 e in the median, and by about 0.3 e at most, in perchlorates, where our DFT code's match a calculation with all the electrons."}, "notes": ["Sites are numbered by element in the order of the structure's list, and are given only where an element's atoms differ by 0.05 e or more.", "A Bader charge is not an oxidation state: in a salt it's usually smaller, and in an alloy it also counts how the atoms share the space.", "Our own script averages the atoms' charges, and gives any maximum of the density on a bond between two like atoms of a non-metal or metalloid to those atoms.", "The remaining notes are on the crystal's structure and ground state.", "r²SCAN puts Cu's and Ag's filled d levels too high, so such a compound's gap is typically 0.6 to 1.1 eV too narrow, and can close."], "structure": {"cell": {"a": 16.995, "b": 9.477, "c": 9.63, "beta": 123.26}, "sites": [["Ag", "4e", 0, 0.0688, 0.25], ["Ag", "8f", 0.1488, 0.1105, 0.7663], ["La", "4e", 0, 0.4631, 0.25], ["P", "8f", 0.1003, 0.2504, 0.0679], ["S", "8f", 0.0402, 0.3131, 0.5756], ["S", "8f", 0.1256, 0.0516, 0.0173], ["S", "8f", 0.1391, 0.2494, 0.3094], ["S", "8f", 0.172, 0.3988, 0.0269]], "relaxed_in": "r²SCAN", "starting_structure": "a guess, made by putting other elements into another crystal's structure, and relaxing or resizing it with learned potentials"}, "values": {"mean_charges_e": {"Ag": 0.47, "La": 1.95, "P": 1.54, "S": -0.81}, "charges_of_unlike_sites_e": {"Ag1": 0.43, "Ag2": 0.5, "S1": -0.86, "S2": -0.72, "S3": -0.82, "S4": -0.83}, "mean_basin_volumes_Å3": {"Ag": 20.4, "La": 20.7, "P": 10.2, "S": 27.7}}, "ground_state": {"method": "r²SCAN", "program": "our DFT code", "energy_above_hull_meV_per_atom": 12, "magnetic_order": "none"}, "run_times": {"this_property": ["Our DFT code, r²SCAN single point with Bader charges (28 atoms, 72 k-points): 25 s on 16 vCPUs (AMD EPYC)."]}}